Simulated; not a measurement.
{"reaction": "ScCl3 + Si2Cl6 → Sc(SiCl3)Cl2 + SiCl4", "what": "Silylation in the gas: Cl on Sc changes places with SiCl3 on the Si of Si2Cl6.", "about": "One reaction of two uncharged molecules in the gas. The first is a precursor for atomic layer or chemical vapour deposition, a fragment of one or the product of its earlier exchanges, and the other a co-reactant, etchant, by-product or radical that it may meet. Such reactions run where doses overlap, and are only analogues of those on a surface. The reaction was listed by rule, so the same pair may react faster in another way, and its molecules may never have been made. Each is taken as a monomer, though some, such as BH3 and many of Al's, dimerise. Formulas show which atoms are joined, and no multiple bonds.", "method": {"program": "PySCF 2.15.1, in Gaussian basis sets with density fitting. Elements beyond Kr have scalar-relativistic core potentials, and lighter ones no relativity.", "search": "The learned potential OrbMol-v2 searched each molecule's shapes, conformers and spins. It sought the path from random guesses with the bonds half made, and by drawing the free molecules together, and followed each saddle down on both sides. Isomers of one complex are taken to interconvert freely.", "structures": "The lowest few forms of each molecule and the lowest path's saddles were relaxed in ωB97X-D3(BJ), in def2-TZVP with def2-SVP on C and H. So were that path's intermediates, and the reactants' complex and the deepest one where the potential binds them by over 34 kJ/mol, in one whole spin. That functional also gave the harmonic vibrations (by finite differences), the dipoles, the Mayer bond orders and the Hirshfeld charges, whose free atoms are spherical, spin-restricted Hartree–Fock ones.", "energies": "Single points on those structures in def2-TZVPD, with no counterpoise correction. ωB97M-V is the main method, and each molecule has the spin that is lowest in it. Open shells are unrestricted, and so is a singlet saddle, pair's complex or molecule with a partly filled d shell, where ωB97X-D3(BJ) finds that lower. Those states were tested for stability only in that functional, from which the others start. The d⁰ molecules of Cr, Ru and Os were tested too, unless a doubt says otherwise, but are taken as open shells only where all four functionals prefer that by 8 kJ/mol or more, since exact exchange favours it. Other singlet molecules are restricted and untested. r²SCAN has no exact exchange, and usually puts barriers too low. Spin–orbit coupling is left out, but for the levels of free O, OH and halogen atoms, which are from separate first-order PBE0 runs in our DFT code.", "CCSD(T)": "On restricted Hartree–Fock orbitals with a frozen core, in def2-TZVPP, plus MP2's change on going to def2-QZVPP. It isn't extrapolated to a complete basis. Transition metals' outer s and p shells, and the d shells of Ga to Br and In to I, are correlated in these valence bases with no counterpoise correction, which overbinds their saddles and complexes (by up to 26 kJ/mol, or 39%, in a few tests in MP2).", "thermal_terms": "Ideal gases at 1 bar, of rigid rotors with unscaled harmonic vibrations, each in one conformer. The entropy of modes under about 100 cm⁻¹ is damped by Grimme's formula. All the methods share these terms.", "rates": "Transition-state theory from the free reactants over each saddle, with Eckart's tunnelling. That is in series with their meeting, as hard spheres 5 Å across, and with the products' parting, by detailed balance with such a meeting (or for a single product, with its falling apart at kT/h). They're forward rates, in the limit of high pressure, with any complex in a steady state. An error of 10 kJ/mol changes one eightfold at 300 °C. The shared entropies' error can be tenfold too, and isn't in the spread."}, "known_errors": ["Against measurements on small molecules, ωB97M-V missed three of our five marks. Its reaction enthalpies are off by 7 kJ/mol on average (8%) in 27 cases with no transition metal, which passed, and by 20 (24%) in 14 with one, which missed. Its 16 rates of abstraction are off threefold on average, which passed. Its 12 other rates are off twentyfold, and their changes between like cases by 106%, which missed. The worst are its only two of transition metals: Ti(NMe2)4 with NH3 is ten million times too slow, for no known reason, and Fe(CO)4 with H2, which changes spin, 20,000 times too fast. Its 20 activation energies are off by 7 kJ/mol (42%), which missed. In that order CCSD(T), which lacks that Ti case, is off by 6%, 16%, elevenfold, eightfold and 21%. Four more cases have no calculated rate. Nearly all the rates are of silanes and germanes, and none is of Mo, W, Ru, Rh or Ir, nor of an exchange between centres, a silylation, an addition to an oxo or a transfer of O.", "In 47 random cases with a rate, most of them small, a separate search from other random starts gave one over ten times higher in 1 (2%), by 300,000 times, and over ten times lower in 2.", "DFT refines only the potential's lowest saddle for a stage, unless that fails. "], "molecules": {"ScCl3": {"spin": "singlet", "reacting_bonds": ["Sc–Cl 2.27 Å, order 1.09"], "charges_e": ["Sc +0.70"], "dipole_D": 0.01, "symmetry_number": 6}, "Si2Cl6": {"spin": "singlet", "reacting_bonds": ["Si–Si 2.31 Å, order 0.90"], "charges_e": ["Si +0.24"], "dipole_D": 0.0, "symmetry_number": 6}, "Sc(SiCl3)Cl2": {"spin": "singlet", "reacting_bonds": ["Sc–Si 2.62 Å, order 0.70"], "charges_e": ["Sc +0.49"], "dipole_D": 1.31, "symmetry_number": 1}, "SiCl4": {"spin": "singlet", "reacting_bonds": ["Si–Cl 2.02 Å, order 1.25"], "charges_e": ["Si +0.34"], "dipole_D": 0.01, "symmetry_number": 12}}, "reaction_enthalpy_at_298_K_kJ_mol": {"ωB97M-V": 51.5, "PW6B95-D3(BJ)": 53.5, "PBE0-D3(BJ)": 60.4, "r²SCAN-D4": 59.6, "CCSD(T)": 55.9, "range": "8.9 kJ/mol, 16% of their mean size", "signs": "agree"}, "of_which_zero_point_kJ_mol": -0.6, "reaction_entropy_at_298_K_J_mol_K": 6.9, "ωB97M-V_reaction_free_energy_at_1_bar_kJ_mol": {"100 °C": 48.7, "200 °C": 47.6, "300 °C": 46.4, "400 °C": 45.2}, "paths": [{"whole_spin": "singlet", "tries": 192, "path": "The lowest found. A lower one may exist.", "stages": [{"saddle_between": "the reactants' complex and the products' complex, by descents in DFT", "imaginary_mode_cm-1": "99i", "enthalpy_over_the_free_reactants_at_298_K_kJ_mol": {"ωB97M-V": 64.6, "PW6B95-D3(BJ)": 49.6, "PBE0-D3(BJ)": 60.3, "r²SCAN-D4": 68.8, "range": "19.2 kJ/mol, 32% of their mean size", "signs": "agree"}, "of_which_zero_point_kJ_mol": 3.0, "entropy_at_298_K_J_mol_K": -190.4, "parting": ["Sc–Cl 2.86 Å, order 0.25", "Si–Si 2.85 Å, order 0.36"], "forming": ["Sc–Si 2.74 Å, order 0.43", "Si–Cl 2.07 Å, order 1.08"], "other_bonds_between_the_two": ["Sc–Cl 2.50 Å, order 0.53", "Sc–Si 3.12 Å, order 0.13", "Sc–Cl 2.59 Å, order 0.40"], "charge_on_the_first_reactants_atoms_e": -0.18, "structure_Å": "Sc 0.00 0.00 0.00; Cl -0.51 -0.42 2.17; Cl -1.34 1.60 -0.93; Cl 1.53 0.31 -2.39; Cl -0.63 -2.26 -0.85; Si 1.54 -2.21 -0.49; Cl 2.17 -3.19 -2.18; Cl 1.84 -3.47 1.08; Si 2.98 0.21 -0.91; Cl 4.34 -1.23 -0.48; Cl 4.23 1.68 -1.61; Cl 2.19 1.15 0.77"}], "lowest_complexes_found": [{"what": "the reactants' complex", "enthalpy_over_the_free_reactants_at_298_K_kJ_mol": {"ωB97M-V": -57.4, "PW6B95-D3(BJ)": -61.8, "PBE0-D3(BJ)": -56.8, "r²SCAN-D4": -52.4, "range": "9.4 kJ/mol, 16% of their mean size", "signs": "agree"}, "entropy_at_298_K_J_mol_K": -160.2, "parting": ["Sc–Cl 2.30 Å, order 0.95", "Si–Si 2.34 Å, order 0.89"], "forming": ["Sc–Si 3.84 Å, order 0.00", "Si–Cl 3.53 Å, order 0.04"], "other_bonds_between_the_two": ["Sc–Cl 2.59 Å, order 0.38"], "charge_on_the_first_reactants_atoms_e": -0.29}]}], "rates": {"°C": [100, 200, 300, 400], "log10_rate_constant_cm3_per_molecule_and_s": {"ωB97M-V": [-25.4, -23.3, -21.9, -20.9], "PW6B95-D3(BJ)": [-23.3, -21.7, -20.5, -19.7], "PBE0-D3(BJ)": [-24.8, -22.8, -21.5, -20.6], "r²SCAN-D4": [-26.0, -23.8, -22.3, -21.2], "range": [2.7, 2.1, 1.8, 1.5]}, "ωB97M-V_log10_chance_per_collision": [-15.8, -13.7, -12.4, -11.4], "ωB97M-V_limited_at_300_°C_by": "a saddle", "ωB97M-V_tunnelling_factor_at_the_highest_saddle": [1.0, 1.0, 1.0, 1.0]}, "notes_on_the_results": {"doubts": ["In the product an atom bridges the metal and a Si (Si–Cl 2.32 Å, order 0.65), which its formula doesn't show."]}, "run_times": ["search over shapes, conformers and spins, with the learned potential OrbMol-v2, 4 runs (4 to 8 atoms): 10 to 23 s each on 4 vCPUs (AMD EPYC, Intel Xeon).", "ωB97X-D3(BJ) relaxations and vibrations, and single points in four functionals, in PySCF, 4 runs (4 to 8 atoms): 77 to 744 s each on 8 vCPUs (AMD EPYC).", "search for a reaction's path, with the learned potential OrbMol-v2, 2 runs (12 atoms): 318 to 352 s each on 16 vCPUs (AMD EPYC).", "ωB97X-D3(BJ) saddle search and vibrations, and single points in four functionals, in PySCF (12 atoms): 5,364 s on 32 vCPUs (AMD EPYC).", "ωB97X-D3(BJ) relaxation of a complex, its vibrations, and single points in four functionals, in PySCF (12 atoms): 3,348 s on 32 vCPUs (AMD EPYC).", "CCSD(T) in a triple-zeta basis, and MP2 in that and a quadruple-zeta one, in PySCF, 2 runs (4 to 5 atoms): 164 to 182 s each on 8 vCPUs (AMD EPYC).", "CCSD(T) in a triple-zeta basis, and MP2 in that and a quadruple-zeta one, in PySCF, 2 runs (7 to 8 atoms): 1,132 to 1,452 s each on 16 vCPUs (AMD EPYC)."]}